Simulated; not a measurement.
{"formula": "Sr5Al2Si2N8", "space_group": "Pbcn", "property": "orbital make-up of the electronic states", "method": {"name": "r²SCAN, with Löwdin's projections of the states", "program": "our DFT code", "known_error": "In our tests on 61 crystals, our DFT code and VASP agreed within 0.05 eV on a centre and 1 point on a share nine times in ten, but another choice of orbitals often changes a share by 10 to 60% of itself, and typically moves a centre by 0.1 eV, or by 0.3 for an early metal's d and 0.7 for a metal's p."}, "notes": ["Our DFT code projects the states on free atoms' orbitals, made orthogonal by Löwdin's method, and our own script averages over energy, so counts and shares are approximate.", "A shell's centre is the mean energy of the middle 80% of its filled states, over all its element's atoms, and its marks are the means around their 10% and 90% points. Its count includes its share of the bonds, so a formally empty shell has one too.", "What a shell has below the lowest energy that is counted, as in the 2s bands of N, O and F, is left out, so its count can be short.", "Energies are from the valence-band top, and states are counted down to −12 eV. A shell may have gaps between its marks, so its centre is a mean and needn't be a level. Weight in a distant band can pull a mark far out, and the centre too.", "The shares of the highest filled and the lowest empty state are means over any states that are degenerate with them. Those within 0.3 eV can differ, since a flatter band nearby can outweigh that state.", "The rest of the states lies in shells that aren't named, such as most elements' outer s, or in no orbital, as between the atoms. Most metals' empty p shells aren't projected on, so their neighbours' counts and shares take in part of that weight.", "The empty d shell of Sr is projected on for the shares, and not for the counts.", "The d shell of Sr is wide enough to take in part of the neighbours' states, so its weight in the filled states can be too high.", "The remaining notes are on the crystal's structure and ground state.", "The gap in r²SCAN is typically 20 to 30% too narrow, by our tests."], "structure": {"cell": {"a": 9.58, "b": 6.367, "c": 16.011}, "sites": [["Sr", "4c", 0, 0.1472, 0.25], ["Sr", "8d", 0.1448, 0.1295, 0.5773], ["Sr", "8d", 0.1948, 0.1702, 0.8985], ["Al", "8d", 0.1452, 0.4248, 0.7391], ["Si", "8d", 0.0058, 0.4081, 0.4304], ["N", "8d", 0.0127, 0.442, 0.8368], ["N", "8d", 0.0428, 0.1508, 0.4137], ["N", "8d", 0.134, 0.4839, 0.0038], ["N", "8d", 0.2339, 0.1606, 0.7364]], "relaxed_in": "r²SCAN", "starting_structure": "a guess, made by putting other elements into another crystal's structure, and relaxing or resizing it with learned potentials"}, "values": {"filled_shells": {"Al 3p": {"electrons_per_atom": 1.0, "centre_eV": -3.06, "lower_mark_eV": -5.2, "upper_mark_eV": -1.3}, "Si 3p": {"electrons_per_atom": 1.1, "centre_eV": -3.98, "lower_mark_eV": -5.4, "upper_mark_eV": -2.0}, "N 2p": {"electrons_per_atom": 4.6, "centre_eV": -2.2, "lower_mark_eV": -5.1, "upper_mark_eV": -0.6}}, "shares_within_0.3_eV_of_the_valence_band_top_percent": {"N 2p": 86, "Sr 4d": 9, "Si 3p": 1, "the rest": 4}, "shares_within_0.3_eV_of_the_conduction_band_bottom_percent": {"Sr 4d": 69, "Al 3p": 11, "N 2p": 5, "Si 3p": 2, "the rest": 13}, "shares_of_the_highest_filled_state_percent": {"N 2p": 88, "Sr 4d": 8, "Si 3p": 1, "the rest": 3}, "shares_of_the_lowest_empty_state_percent": {"Sr 4d": 61, "Al 3p": 20, "N 2p": 4, "Si 3p": 1, "the rest": 14}}, "ground_state": {"method": "r²SCAN", "program": "our DFT code", "energy_above_hull_meV_per_atom": 0, "magnetic_order": "none"}, "run_times": {"this_property": ["Our DFT code, r²SCAN single point with density of states, 2 runs (68 atoms, 36 k-points, 216-point k-mesh for the density of states): 4.4 to 4.9 min each on 16 vCPUs (AMD EPYC).", "Of these, the runs added for the analysis of the shells (methods run: r²SCAN) used 79 vCPU-minutes.", "Of these, the runs added for the analysis of the band edges (methods run: r²SCAN) used 70 vCPU-minutes.", "A calculation may also rest on runs that weren't added for it."]}}